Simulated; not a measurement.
{"formula": "YAu11In", "space_group": "C2/m", "property": "Bader charges", "method": {"name": "r²SCAN, with Bader's analysis of the density", "program": "our DFT code", "known_error": "In our tests on over 100 crystals, our DFT code's and VASP's mean charges of an element differed by 0.01 e in the median, and by about 0.3 e at most, in perchlorates, where our DFT code's match a calculation with all the electrons."}, "notes": ["Sites are numbered by element in the order of the structure's list, and are given only where an element's atoms differ by 0.05 e or more.", "A Bader charge is not an oxidation state: in a salt it's usually smaller, and in an alloy it also counts how the atoms share the space.", "Our own script averages the atoms' charges, and gives any maximum of the density on a bond between two like atoms of a non-metal or metalloid to those atoms.", "Electrons between the atoms, as in an electride, count as an atom's unless the density has a maximum there.", "The values leave out spin–orbit coupling."], "structure": {"cell": {"a": 5.579, "b": 12.93, "c": 7.487, "beta": 111.23}, "sites": [["Y", "2a", 0, 0, 0], ["Au", "2c", 0, 0, 0.5], ["Au", "4e", 0.25, 0.25, 0], ["Au", "8j", 0.0986, 0.3939, 0.2109], ["Au", "8j", 0.1617, 0.1722, 0.3345], ["In", "2d", 0, 0.5, 0.5]], "relaxed_in": "r²SCAN", "starting_structure": "a guess, made by putting other elements into a known structure and scaling its cell"}, "values": {"mean_charges_e": {"Y": 1.96, "Au": -0.26, "In": 0.92}, "charges_of_unlike_sites_e": {"Au1": -0.26, "Au2": -0.15, "Au3": -0.3, "Au4": -0.28}, "mean_basin_volumes_Å3": {"Y": 16.5, "Au": 20.0, "In": 14.8}}, "ground_state": {"method": "r²SCAN", "program": "our DFT code", "energy_above_hull_meV_per_atom": 78, "magnetic_order": "none"}, "run_times": {"this_property": ["Our DFT code, r²SCAN single point with Bader charges (13 atoms, 384 k-points): 28 s on 16 vCPUs (Intel Xeon)."]}}